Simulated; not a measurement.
{"series": "On the (10-14) face of a dichloride of the CdCl₂ type, a metal atom takes 1 py", "what_changes": "the compound", "about": "These values are gathered from the members' own records, and the series may have further members that aren't given here. A pair of members is compared in the methods that have both. The methods disagree on it if two put it in opposite orders, each by more than any stated margin, and it's otherwise too close to tell if one is within that margin. Signs are counted likewise. A percentage is null where the mean size is within the margin. Agreement between methods doesn't show that they're right.", "quantities": [{"quantity": "the energy to take up the last ligand, in eV", "methods_and_checks": ["A model of a step in thermal atomic layer etching. Materials and reagents are varied systematically, so this pair needn't be a known or workable etch. Each value is the energy of its equation's right side less the left, so a large positive one is a very unfavourable step. What isn't in square brackets is a gas. Each gas is the one written molecule, though some would condense or form dimers, as those of Al and Ga do strongly. Plane-wave PAW DFT, with no zero-point terms. Learned potentials proposed the structures, r²SCAN+rVV10 converged them, and any other method is a single point on those. RPBE has no dispersion term, so can put a state that dispersion binds, as it does a large adsorbed molecule, far too high. This sort of step hasn't been checked against measurements on surfaces. With two or more ligands on the atom, one search alone can miss a far lower form. "], "members": [{"member": "CoCl₂", "note": "[surface] + pyridine → [Co with 1 py]. py is pyridine. HSE06-D3(BJ) is less sure here.", "r²SCAN+rVV10": -1.29, "HSE06-D3(BJ)": -1.23, "rev-vdW-DF2": -1.17, "RPBE": -0.51, "ωB97M-V": -1.3}, {"member": "FeCl₂", "note": "[surface] + pyridine → [Fe with 1 py]. py is pyridine. HSE06-D3(BJ), RPBE and rev-vdW-DF2 are less sure here. Its own record lists a doubt.", "r²SCAN+rVV10": -1.25, "HSE06-D3(BJ)": -1.23, "rev-vdW-DF2": -1.11, "RPBE": -0.51}, {"member": "MgCl₂", "note": "[surface] + pyridine → [Mg with 1 py]. py is pyridine.", "r²SCAN+rVV10": -1.27, "HSE06-D3(BJ)": -1.27, "rev-vdW-DF2": -1.17, "RPBE": -0.65, "ωB97M-V": -1.3}, {"member": "MnCl₂", "note": "[surface] + pyridine → [Mn with 1 py]. py is pyridine.", "r²SCAN+rVV10": -1.22, "HSE06-D3(BJ)": -1.21, "rev-vdW-DF2": -1.12, "RPBE": -0.55, "ωB97M-V": -1.25}, {"member": "NiCl₂", "note": "[surface] + pyridine → [Ni with 1 py]. py is pyridine.", "r²SCAN+rVV10": -1.44, "HSE06-D3(BJ)": -1.35, "rev-vdW-DF2": -1.3, "RPBE": -0.61, "ωB97M-V": -1.42}], "agreement": {"margin": 0.03, "all methods but RPBE": {"on_each_member's_sign": {"agree": 5, "disagree": 0}, "on_each_pair's_order": {"agree": 5, "disagree": 0, "too_close_to_tell": 5}}, "all methods": {"on_each_member's_sign": {"agree": 5, "disagree": 0}, "on_each_pair's_order": {"agree": 4, "disagree": 2, "too_close_to_tell": 4}}, "HSE06-D3(BJ) against r²SCAN+rVV10": {"on_each_member's_sign": {"agree": 5, "disagree": 0}, "on_each_pair's_order": {"agree": 5, "disagree": 0, "too_close_to_tell": 5}, "mean_difference": 0.036, "mean_absolute_difference_as_percent_of_the_mean_size": 2.8, "mean_absolute_difference_in_changes_between_members_as_percent_of_their_mean_size": 47.9}, "rev-vdW-DF2 against r²SCAN+rVV10": {"on_each_member's_sign": {"agree": 5, "disagree": 0}, "on_each_pair's_order": {"agree": 7, "disagree": 0, "too_close_to_tell": 3}, "mean_difference": 0.12, "mean_absolute_difference_as_percent_of_the_mean_size": 9.3, "mean_absolute_difference_in_changes_between_members_as_percent_of_their_mean_size": 25.0}, "ωB97M-V against r²SCAN+rVV10": {"on_each_member's_sign": {"agree": 4, "disagree": 0}, "on_each_pair's_order": {"agree": 5, "disagree": 0, "too_close_to_tell": 1}, "mean_difference": -0.0125, "mean_absolute_difference_as_percent_of_the_mean_size": 1.7, "mean_absolute_difference_in_changes_between_members_as_percent_of_their_mean_size": 25.0}, "RPBE against r²SCAN+rVV10": {"on_each_member's_sign": {"agree": 5, "disagree": 0}, "on_each_pair's_order": {"agree": 4, "disagree": 2, "too_close_to_tell": 4}, "mean_difference": 0.728, "mean_absolute_difference_as_percent_of_the_mean_size": 56.3, "mean_absolute_difference_in_changes_between_members_as_percent_of_their_mean_size": 110.4}}}, {"quantity": "the energy for the atom to leave with its ligands, in eV", "methods_and_checks": ["A model of a step in thermal atomic layer etching. Materials and reagents are varied systematically, so this pair needn't be a known or workable etch. Each value is the energy of its equation's right side less the left, so a large positive one is a very unfavourable step. What isn't in square brackets is a gas. Each gas is the one written molecule, though some would condense or form dimers, as those of Al and Ga do strongly. Plane-wave PAW DFT, with no zero-point terms. Learned potentials proposed the structures, r²SCAN+rVV10 converged them, and any other method is a single point on those. RPBE has no dispersion term, so can put a state that dispersion binds, as it does a large adsorbed molecule, far too high. This sort of step hasn't been checked against measurements on surfaces. With two or more ligands on the atom, one search alone can miss a far lower form. "], "members": [{"member": "CoCl₂", "note": "[Co with 1 py] → [vacancy] + CoCl₂(py). HSE06-D3(BJ) is less sure here.", "r²SCAN+rVV10": 2.71, "HSE06-D3(BJ)": 2.87, "rev-vdW-DF2": 1.96, "RPBE": 0.41, "ωB97M-V": 3.06}, {"member": "FeCl₂", "note": "[Fe with 1 py] → [vacancy] + FeCl₂(py). HSE06-D3(BJ), RPBE and rev-vdW-DF2 are less sure here. Its own record lists a doubt.", "r²SCAN+rVV10": 2.17, "HSE06-D3(BJ)": 3.38, "rev-vdW-DF2": 1.28, "RPBE": -0.29}, {"member": "MgCl₂", "note": "[Mg with 1 py] → [vacancy] + MgCl₂(py).", "r²SCAN+rVV10": 3.12, "HSE06-D3(BJ)": 3.24, "rev-vdW-DF2": 2.83, "RPBE": 1.48, "ωB97M-V": 3.2}, {"member": "MnCl₂", "note": "[Mn with 1 py] → [vacancy] + MnCl₂(py).", "r²SCAN+rVV10": 2.76, "HSE06-D3(BJ)": 2.95, "rev-vdW-DF2": 2.26, "RPBE": 0.76, "ωB97M-V": 3.03}, {"member": "NiCl₂", "note": "[Ni with 1 py] → [vacancy] + NiCl₂(py).", "r²SCAN+rVV10": 3.38, "HSE06-D3(BJ)": 3.21, "rev-vdW-DF2": 2.86, "RPBE": 1.13, "ωB97M-V": 3.43}], "agreement": {"margin": 0.03, "all methods but RPBE": {"on_each_member's_sign": {"agree": 5, "disagree": 0}, "on_each_pair's_order": {"agree": 4, "disagree": 4, "too_close_to_tell": 2}}, "all methods": {"on_each_member's_sign": {"agree": 4, "disagree": 1}, "on_each_pair's_order": {"agree": 4, "disagree": 5, "too_close_to_tell": 1}}, "HSE06-D3(BJ) against r²SCAN+rVV10": {"on_each_member's_sign": {"agree": 5, "disagree": 0}, "on_each_pair's_order": {"agree": 5, "disagree": 4, "too_close_to_tell": 1}, "mean_difference": 0.302, "mean_absolute_difference_as_percent_of_the_mean_size": 13.1, "mean_absolute_difference_in_changes_between_members_as_percent_of_their_mean_size": 100.0}, "rev-vdW-DF2 against r²SCAN+rVV10": {"on_each_member's_sign": {"agree": 5, "disagree": 0}, "on_each_pair's_order": {"agree": 9, "disagree": 0, "too_close_to_tell": 1}, "mean_difference": -0.59, "mean_absolute_difference_as_percent_of_the_mean_size": 20.9, "mean_absolute_difference_in_changes_between_members_as_percent_of_their_mean_size": 51.2}, "ωB97M-V against r²SCAN+rVV10": {"on_each_member's_sign": {"agree": 4, "disagree": 0}, "on_each_pair's_order": {"agree": 5, "disagree": 0, "too_close_to_tell": 1}, "mean_difference": 0.188, "mean_absolute_difference_as_percent_of_the_mean_size": 6.3, "mean_absolute_difference_in_changes_between_members_as_percent_of_their_mean_size": 46.0}, "RPBE against r²SCAN+rVV10": {"on_each_member's_sign": {"agree": 4, "disagree": 1}, "on_each_pair's_order": {"agree": 9, "disagree": 1}, "mean_difference": -2.13, "mean_absolute_difference_as_percent_of_the_mean_size": 75.3, "mean_absolute_difference_in_changes_between_members_as_percent_of_their_mean_size": 68.6}}}, {"quantity": "the energy of the whole removal from this site, in eV", "methods_and_checks": ["A model of a step in thermal atomic layer etching. Materials and reagents are varied systematically, so this pair needn't be a known or workable etch. Each value is the energy of its equation's right side less the left, so a large positive one is a very unfavourable step. What isn't in square brackets is a gas. Each gas is the one written molecule, though some would condense or form dimers, as those of Al and Ga do strongly. Plane-wave PAW DFT, with no zero-point terms. Learned potentials proposed the structures, r²SCAN+rVV10 converged them, and any other method is a single point on those. RPBE has no dispersion term, so can put a state that dispersion binds, as it does a large adsorbed molecule, far too high. This sort of step hasn't been checked against measurements on surfaces. With two or more ligands on the atom, one search alone can miss a far lower form. "], "members": [{"member": "CoCl₂", "note": "[surface] + pyridine → [vacancy] + CoCl₂(py). HSE06-D3(BJ) is less sure here.", "r²SCAN+rVV10": 1.43, "HSE06-D3(BJ)": 1.64, "rev-vdW-DF2": 0.8, "RPBE": -0.1, "ωB97M-V": 1.76}, {"member": "FeCl₂", "note": "[surface] + pyridine → [vacancy] + FeCl₂(py). HSE06-D3(BJ), RPBE and rev-vdW-DF2 are less sure here. Its own record lists a doubt.", "r²SCAN+rVV10": 0.92, "HSE06-D3(BJ)": 2.15, "rev-vdW-DF2": 0.17, "RPBE": -0.79}, {"member": "MgCl₂", "note": "[surface] + pyridine → [vacancy] + MgCl₂(py).", "r²SCAN+rVV10": 1.85, "HSE06-D3(BJ)": 1.97, "rev-vdW-DF2": 1.66, "RPBE": 0.82, "ωB97M-V": 1.9}, {"member": "MnCl₂", "note": "[surface] + pyridine → [vacancy] + MnCl₂(py).", "r²SCAN+rVV10": 1.53, "HSE06-D3(BJ)": 1.74, "rev-vdW-DF2": 1.14, "RPBE": 0.21, "ωB97M-V": 1.78}, {"member": "NiCl₂", "note": "[surface] + pyridine → [vacancy] + NiCl₂(py).", "r²SCAN+rVV10": 1.95, "HSE06-D3(BJ)": 1.86, "rev-vdW-DF2": 1.56, "RPBE": 0.52, "ωB97M-V": 2.01}], "agreement": {"margin": 0.03, "all methods but RPBE": {"on_each_member's_sign": {"agree": 5, "disagree": 0}, "on_each_pair's_order": {"agree": 4, "disagree": 5, "too_close_to_tell": 1}}, "all methods": {"on_each_member's_sign": {"agree": 3, "disagree": 2}, "on_each_pair's_order": {"agree": 4, "disagree": 5, "too_close_to_tell": 1}}, "HSE06-D3(BJ) against r²SCAN+rVV10": {"on_each_member's_sign": {"agree": 5, "disagree": 0}, "on_each_pair's_order": {"agree": 5, "disagree": 5}, "mean_difference": 0.336, "mean_absolute_difference_as_percent_of_the_mean_size": 24.2, "mean_absolute_difference_in_changes_between_members_as_percent_of_their_mean_size": 110.1}, "rev-vdW-DF2 against r²SCAN+rVV10": {"on_each_member's_sign": {"agree": 5, "disagree": 0}, "on_each_pair's_order": {"agree": 9, "disagree": 1}, "mean_difference": -0.47, "mean_absolute_difference_as_percent_of_the_mean_size": 30.6, "mean_absolute_difference_in_changes_between_members_as_percent_of_their_mean_size": 54.8}, "ωB97M-V against r²SCAN+rVV10": {"on_each_member's_sign": {"agree": 4, "disagree": 0}, "on_each_pair's_order": {"agree": 5, "disagree": 0, "too_close_to_tell": 1}, "mean_difference": 0.172, "mean_absolute_difference_as_percent_of_the_mean_size": 10.2, "mean_absolute_difference_in_changes_between_members_as_percent_of_their_mean_size": 54.8}, "RPBE against r²SCAN+rVV10": {"on_each_member's_sign": {"agree": 3, "disagree": 2}, "on_each_pair's_order": {"agree": 9, "disagree": 1}, "mean_difference": -1.4, "mean_absolute_difference_as_percent_of_the_mean_size": 91.4, "mean_absolute_difference_in_changes_between_members_as_percent_of_their_mean_size": 63.3}}}, {"quantity": "the energy of the whole removal from the bulk crystal, in eV", "methods_and_checks": ["A model of a step in thermal atomic layer etching. Materials and reagents are varied systematically, so this pair needn't be a known or workable etch. Each value is the energy of its equation's right side less the left, so a large positive one is a very unfavourable step. What isn't in square brackets is a gas. Each gas is the one written molecule, though some would condense or form dimers, as those of Al and Ga do strongly. Plane-wave PAW DFT, with no zero-point terms. Learned potentials proposed the structures, r²SCAN+rVV10 converged them, and any other method is a single point on those. RPBE has no dispersion term, so can put a state that dispersion binds, as it does a large adsorbed molecule, far too high. This sort of step hasn't been checked against measurements on surfaces. With two or more ligands on the atom, one search alone can miss a far lower form. "], "members": [{"member": "CoCl₂", "note": "[Co's share of the crystal] + pyridine → CoCl₂(py).", "r²SCAN+rVV10": 0.88, "HSE06-D3(BJ)": 0.97, "rev-vdW-DF2": 0.57, "RPBE": -0.21, "ωB97M-V": 1.03}, {"member": "FeCl₂", "note": "[Fe's share of the crystal] + pyridine → FeCl₂(py). Its own record lists a doubt.", "r²SCAN+rVV10": 0.67, "HSE06-D3(BJ)": 0.86, "rev-vdW-DF2": 0.54, "RPBE": -0.3}, {"member": "MgCl₂", "note": "[Mg's share of the crystal] + pyridine → MgCl₂(py).", "r²SCAN+rVV10": 1.18, "HSE06-D3(BJ)": 1.27, "rev-vdW-DF2": 1.01, "RPBE": 0.37, "ωB97M-V": 1.21}, {"member": "MnCl₂", "note": "[Mn's share of the crystal] + pyridine → MnCl₂(py).", "r²SCAN+rVV10": 1.02, "HSE06-D3(BJ)": 1.14, "rev-vdW-DF2": 0.73, "RPBE": 0.0, "ωB97M-V": 1.16}, {"member": "NiCl₂", "note": "[Ni's share of the crystal] + pyridine → NiCl₂(py).", "r²SCAN+rVV10": 1.14, "HSE06-D3(BJ)": 1.12, "rev-vdW-DF2": 0.84, "RPBE": 0.01, "ωB97M-V": 1.17}], "agreement": {"margin": 0.03, "all methods but RPBE": {"on_each_member's_sign": {"agree": 5, "disagree": 0}, "on_each_pair's_order": {"agree": 8, "disagree": 0, "too_close_to_tell": 2}}, "all methods": {"on_each_member's_sign": {"agree": 1, "disagree": 2, "too_close_to_tell": 2}, "on_each_pair's_order": {"agree": 8, "disagree": 0, "too_close_to_tell": 2}}, "HSE06-D3(BJ) against r²SCAN+rVV10": {"on_each_member's_sign": {"agree": 5, "disagree": 0}, "on_each_pair's_order": {"agree": 9, "disagree": 0, "too_close_to_tell": 1}, "mean_difference": 0.094, "mean_absolute_difference_as_percent_of_the_mean_size": 10.4, "mean_absolute_difference_in_changes_between_members_as_percent_of_their_mean_size": 35.2}, "rev-vdW-DF2 against r²SCAN+rVV10": {"on_each_member's_sign": {"agree": 5, "disagree": 0}, "on_each_pair's_order": {"agree": 9, "disagree": 0, "too_close_to_tell": 1}, "mean_difference": -0.24, "mean_absolute_difference_as_percent_of_the_mean_size": 24.5, "mean_absolute_difference_in_changes_between_members_as_percent_of_their_mean_size": 38.3}, "ωB97M-V against r²SCAN+rVV10": {"on_each_member's_sign": {"agree": 4, "disagree": 0}, "on_each_pair's_order": {"agree": 5, "disagree": 0, "too_close_to_tell": 1}, "mean_difference": 0.0875, "mean_absolute_difference_as_percent_of_the_mean_size": 8.3, "mean_absolute_difference_in_changes_between_members_as_percent_of_their_mean_size": 46.1}, "RPBE against r²SCAN+rVV10": {"on_each_member's_sign": {"agree": 1, "disagree": 2, "too_close_to_tell": 2}, "on_each_pair's_order": {"agree": 9, "disagree": 0, "too_close_to_tell": 1}, "mean_difference": -1.0, "mean_absolute_difference_as_percent_of_the_mean_size": 102.7, "mean_absolute_difference_in_changes_between_members_as_percent_of_their_mean_size": 59.4}}}]}